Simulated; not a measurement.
{"formula": "Ca2GeSe4", "space_group": "Pnma", "property": "orbital make-up of the electronic states", "method": {"name": "r²SCAN+rVV10, with Löwdin's projections of the states", "program": "our DFT code", "known_error": "In our tests on 61 crystals, our DFT code and VASP agreed within 0.05 eV on a centre and 1 point on a share nine times in ten, but another choice of orbitals often changes a share by 10 to 60% of itself, and typically moves a centre by 0.1 eV, or by 0.3 for an early metal's d and 0.7 for a metal's p."}, "notes": ["Our DFT code projects the states on free atoms' orbitals, made orthogonal by Löwdin's method, and our own script averages over energy, so counts and shares are approximate.", "A shell's centre is the mean energy of the middle 80% of its filled states, over all its element's atoms, and its marks are the means around their 10% and 90% points. Its count includes its share of the bonds, so a formally empty shell has one too.", "Energies are from the valence-band top, and states are counted down to −17 eV. A shell may have gaps between its marks, so its centre is a mean and needn't be a level. Weight in a distant band can pull a mark far out, and the centre too.", "The shares of the highest filled and the lowest empty state are means over any states that are degenerate with them. Those within 0.3 eV can differ, since a flatter band nearby can outweigh that state.", "The rest of the states lies in shells that aren't named, such as most elements' outer s, or in no orbital, as between the atoms. Most metals' empty p shells aren't projected on, so their neighbours' counts and shares take in part of that weight.", "The empty d shell of Ca is projected on for the shares, and not for the counts.", "The d shell of Ca is wide enough to take in part of the neighbours' states, so its weight in the filled states can be too high.", "These states are calculated without spin–orbit coupling, which would split Se 4p.", "The remaining notes are on the crystal's structure and ground state.", "The gap in r²SCAN+rVV10 is typically 20 to 30% too narrow, by our tests."], "caution": "The crystal's structure or ground state is in some doubt; see the notes after the results.", "structure": {"cell": {"a": 14.154, "b": 8.543, "c": 6.61}, "sites": [["Ca", "4a", 0, 0, 0], ["Ca", "4c", 0.2272, 0.25, 0.4786], ["Ge", "4c", 0.4077, 0.25, 0.9027], ["Se", "4c", 0.0622, 0.25, 0.7356], ["Se", "4c", 0.408, 0.25, 0.2557], ["Se", "8d", 0.1713, 0.5343, 0.2533]], "relaxed_in": "r²SCAN+rVV10", "starting_structure": "a guess, made by putting other elements into another crystal's structure, and relaxing or resizing it with learned potentials"}, "values": {"filled_shells": {"Ge 4s": {"electrons_per_atom": 1.3, "centre_eV": -9.1, "lower_mark_eV": -13.2, "upper_mark_eV": -6.9}, "Ge 4p": {"electrons_per_atom": 2.2, "centre_eV": null, "lower_mark_eV": null, "upper_mark_eV": -2.5}, "Se 4p": {"electrons_per_atom": 4.9, "centre_eV": -1.49, "lower_mark_eV": -3.7, "upper_mark_eV": -0.4}}, "shares_within_0.3_eV_of_the_valence_band_top_percent": {"Se 4p": 94, "Ca 3d": 4, "the rest": 2}, "shares_within_0.3_eV_of_the_conduction_band_bottom_percent": {"Se 4p": 40, "Ge 4s": 28, "Ca 3d": 23, "Ge 4p": 1, "the rest": 8}, "shares_of_the_highest_filled_state_percent": {"Se 4p": 97, "Ca 3d": 1, "the rest": 1}, "shares_of_the_lowest_empty_state_percent": {"Se 4p": 40, "Ge 4s": 29, "Ca 3d": 22, "the rest": 9}}, "ground_state": {"method": "r²SCAN+rVV10", "program": "our DFT code", "energy_above_hull_meV_per_atom": 20, "magnetic_order": "none"}, "notes_on_the_results": {"notes": ["Part of Ge 4p lies far down, among the s bands, which pull its lower mark down to −11.9 eV, and can pull its centre too, which comes out at −5.16 eV, so neither is given as a value.", "The remaining notes are on the crystal's structure and ground state.", "Learned potentials relaxed some other structures of this formula and put them higher, and DFT didn't calculate them, so one may still be lower."]}, "run_times": {"this_property": ["Our DFT code, r²SCAN+rVV10 single point with density of states, 2 runs (28 atoms, 36 k-points, 252-point k-mesh for the density of states): 1.8 min each on 16 vCPUs (AMD EPYC).", "Of these, the runs added for the analysis of the shells (methods run: r²SCAN+rVV10) used 28 vCPU-minutes.", "Of these, the runs added for the analysis of the band edges (methods run: r²SCAN+rVV10) used 28 vCPU-minutes.", "A calculation may also rest on runs that weren't added for it."]}}